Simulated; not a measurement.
{"subject": "Segregation of Ar to the Σ13 (510)[001] symmetric tilt boundary of Mo (bcc)", "series": ["Guests at the Σ13 (510)[001] symmetric tilt boundary of Mo (bcc), in which the guest changes", "Ar at the grain boundaries of Mo (bcc), in which the boundary changes", "Ar at the Σ13 (510)[001] symmetric tilt boundary of bcc metals, in which the host changes"], "method": "Plane-wave PAW r²SCAN, at a cutoff of 450 eV, with no spin–orbit coupling, zero-point energy or entropy. The periodic cell has 126 sites and one guest for every 0.76 nm² of the boundary, 9.3 Å from its images. Its size is fixed, and its second boundary, whose atoms are held, is 13.2 Å away. The learned potential PET-MAD proposed forms at the boundary from 62 starts. r²SCAN relaxed 7 of those forms, mostly the likeliest to be lowest. The perfect crystal, in a cell of 128 sites, was searched likewise. The starts had the guest both on sites and in holes, and an atom that it replaces goes to the perfect crystal. A guest beside a vacancy wasn't tried, and a large one may lie lower there. Relaxations ran to 0.015 eV/Å, looser than the program's default, on 6 k-points with a Gaussian smearing of 0.25 eV. Each energy is a single point on 30 k-points, at a smearing of 0.15 eV, with a search for lower electronic states, extrapolated to no smearing. In those the program solves a few k-points and interpolates to the rest, which isn't its default, and the search's trials take a coarser mesh. The other cells' meshes are about as dense. The other methods are such single points on r²SCAN's lowest structures, scaled to their own volume of Mo: PBEsol (330 eV, lengths × 0.9932) and RPBE (330 eV, lengths × 1.008). Neighbours are an element's atoms up to 1.25 times as far as its nearest. A segregation energy is a form's energy less that of the guest's lowest form in the perfect crystal, so a negative one means that the boundary binds it. Whether the guest would dissolve or precipitate isn't tested.", "known_errors": "In our tests on 14 cases in metals, twice the area moved the lowest segregation energy by 0.04 eV on average (6% of the mean size, and at most 0.20 eV), and the change in the work of separation by 0.05 eV on average (5% of the mean size, and at most 0.39 eV). Harder searches on other potentials found a form over 0.05 eV lower, in the bulk or at the boundary, in none of 40 random cases, and on the faces in 1 of 40.", "lab_check": "This sort missed its lab check, of segregation energies in metals. Differences between guests' enthalpies in one metal were off by 0.43 eV, or 139% of their measured size. The median of three of our higher-energy boundaries stood for a polycrystal. Ours is the lowest site's energy at 0 K, while a measurement is made hot, and averages over many sites.", "clean_boundary": {"method": "r²SCAN", "crystal": "bcc", "sigma": 13, "disorientation_deg": 22.62, "energy_J_m2": 1.951, "excess_volume_A": 0.21, "work_of_separation_J_m2": 4.9, "roomiest_hole_radius_A": 2.31, "roomiest_hole_radius_in_the_bulk_A": 1.76, "repeat_in_coincidence_cells": 1, "found_by": "A search of 3,068 trials on interatomic potentials, ranked by the learned PET-MAD, varied the grains' slide, the boundary's number of atoms and its repeat, at the crystal's composition. r²SCAN relaxed the lowest candidates, and this is the lowest of those that ended soundly, or the simplest that ties with it."}, "in_the_perfect_crystal": [{"form": "in place of Mo", "r²SCAN": {"site_without_the_guest": {"neighbours": "14 Mo at a mean 2.91 Å", "Voronoi_volume_A3": 15.6}, "guest_to_neighbours_A": {"Mo": [2.77, 2.77, 2.77, 2.77, 2.78, 2.78, 2.78, 2.78, 3.2, 3.2, 3.2, 3.2, 3.2, 3.2]}, "guest_Voronoi_volume_A3": 16.4, "largest_move_of_the_host_A": 0.05, "guest_Bader_charge_e": -0.3}}], "at_the_boundary": [{"form": "in place of Mo, 0.8 Å from the plane", "such_places_per_nm2": 7.9, "r²SCAN": {"site_without_the_guest": {"neighbours": "10 Mo at a mean 2.78 Å", "Voronoi_volume_A3": 16.1}, "guest_off_that_site_A": 1.01, "guest_to_neighbours_A": {"Mo": [2.41, 2.46, 2.47, 2.57]}, "guest_Voronoi_volume_A3": 18.7, "largest_move_of_the_host_A": 0.38, "guest_Bader_charge_e": -0.27, "segregation_energy_eV": -2.5}}, {"form": "in place of Mo, on the plane (the roomiest site)", "such_places_per_nm2": 3.95, "r²SCAN": {"site_without_the_guest": {"neighbours": "15 Mo at a mean 3.09 Å", "Voronoi_volume_A3": 18.9}, "guest_off_that_site_A": 0.72, "guest_to_neighbours_A": {"Mo": [2.72, 2.74, 3.07, 3.08, 3.08, 3.08, 3.2, 3.28, 3.3]}, "guest_Voronoi_volume_A3": 22.2, "largest_move_of_the_host_A": 0.64, "guest_Bader_charge_e": -0.19, "segregation_energy_eV": -2.28}}, {"form": "in place of Mo, 1.2 Å from the plane", "such_places_per_nm2": 7.9, "r²SCAN": {"site_without_the_guest": {"neighbours": "12 Mo at a mean 2.89 Å", "Voronoi_volume_A3": 16.5}, "guest_off_that_site_A": 1.05, "guest_to_neighbours_A": {"Mo": [2.62, 2.63, 2.73, 2.8, 2.82, 3.18, 3.18]}, "guest_Voronoi_volume_A3": 20.0, "largest_move_of_the_host_A": 0.58, "guest_Bader_charge_e": -0.23, "segregation_energy_eV": -2.14}}, {"form": "near a site of Mo, whose atom it has pushed into a hole, 0.3 Å from the plane", "such_places_per_nm2": 3.95, "r²SCAN": {"site_without_the_guest": {"neighbours": "15 Mo at a mean 3.09 Å", "Voronoi_volume_A3": 18.9}, "guest_off_that_site_A": 1.2, "guest_to_neighbours_A": {"Mo": [2.48, 2.52, 2.55, 2.62, 2.94, 2.99]}, "guest_Voronoi_volume_A3": 18.7, "largest_move_of_the_host_but_for_the_pushed_atom_A": 0.65, "guest_Bader_charge_e": -0.27, "segregation_energy_eV": -1.93}}, {"form": "interstitial, 0.6 Å from the plane", "such_places_per_nm2": 7.9, "r²SCAN": {"nearest_site_of_the_clean_cell_A": 1.69, "guest_to_neighbours_A": {"Mo": [2.34, 2.39, 2.39, 2.53]}, "guest_Voronoi_volume_A3": 17.3, "largest_move_of_the_host_A": 0.76, "guest_Bader_charge_e": -0.32, "segregation_energy_eV": -1.82}}, {"form": "interstitial, on the plane", "such_places_per_nm2": 3.95, "r²SCAN": {"nearest_site_of_the_clean_cell_A": 1.82, "guest_to_neighbours_A": {"Mo": [2.41, 2.41, 2.5, 2.5, 2.99, 2.99]}, "guest_Voronoi_volume_A3": 16.3, "largest_move_of_the_host_A": 0.68, "guest_Bader_charge_e": -0.36, "segregation_energy_eV": -1.59}}, {"form": "in place of Mo, on the plane (the tightest site)", "such_places_per_nm2": 3.95, "r²SCAN": {"site_without_the_guest": {"neighbours": "13 Mo at a mean 2.84 Å", "Voronoi_volume_A3": 15.0}, "guest_off_that_site_A": 0.44, "guest_to_neighbours_A": {"Mo": [2.5, 2.51, 2.51, 2.51, 3.05, 3.05, 3.07, 3.07]}, "guest_Voronoi_volume_A3": 16.1, "largest_move_of_the_host_A": 0.43, "guest_Bader_charge_e": -0.35, "segregation_energy_eV": -0.46}}], "lowest_form": {"segregation_energy_eV": {"r²SCAN": -2.5, "PBEsol": -2.06, "RPBE": -2.1}, "agreement": "The methods agree on the sign. In r²SCAN, PBEsol and RPBE the boundary binds the guest. They span 0.44 eV, or 18% of the largest."}, "cohesion": {"method": "The cell is parted at the weakest cut that was found for the clean boundary (others may be as weak) by 13 Å of vacuum, with a dipole correction, and relaxed. The change in the work of separation is the guest's energy on the faces less that in its lowest form at the boundary (Rice and Wang's measure), so a positive one strengthens it and a negative one embrittles it. This is ideal brittle parting, with no plasticity, and it matters only as far as the guest gathers there. r²SCAN relaxed 8 of the potential's forms on the faces.", "lab_check": "This sort passed its lab check, of the sign of a guest's effect on cohesion in metals. Most of those measurements are loose, and the size of the change is unchecked.", "with_the_guest_in_its_lowest_form_on_or_just_under_either_face": {"form": "added, 3.0 Å beyond the outermost plane of a face", "r²SCAN": {"guest_to_neighbours_A": {"Mo": [3.02]}, "largest_move_of_the_host_A": 0.04, "guest_Bader_charge_e": -0.03, "change_in_work_function_eV": -0.34, "segregation_energy_eV": -8.6}, "change_in_work_of_separation_eV_per_guest": {"r²SCAN": -6.11, "PBEsol": -5.84, "RPBE": -6.27}, "at_this_coverage": {"r²SCAN": {"J_m2": -1.29, "percent_of_the_clean_work": -26.3}}, "agreement": "The methods agree on the sign. In r²SCAN, PBEsol and RPBE it lowers the work of separation of the boundary. They span 0.43 eV, or 7% of the largest."}, "with_the_guest_left_where_that_cut_finds_it": {"form": "2.4 Å beyond the outermost plane of a face, with one Mo site left empty on the other face", "r²SCAN": {"site_without_the_guest": {"neighbours": "5 Mo at a mean 2.65 Å"}, "guest_to_neighbours_A": {"Mo": [3.09]}, "largest_move_of_the_host_A": 0.13, "guest_Bader_charge_e": -0.03, "change_in_work_function_eV": -0.23, "segregation_energy_eV": -8.38}, "change_in_work_of_separation_eV_per_guest": {"r²SCAN": -5.88, "PBEsol": -5.58, "RPBE": -6.05}, "at_this_coverage": {"r²SCAN": {"J_m2": -1.24, "percent_of_the_clean_work": -25.3}}, "agreement": "The methods agree on the sign. In r²SCAN, PBEsol and RPBE it lowers the work of this parting, which isn't the easiest. They span 0.47 eV, or 8% of the largest."}}, "structure": {"about": "The lowest form at the boundary, relaxed in r²SCAN, in Å, from the guest outwards. The boundary is normal to z.", "cell": [[4.726, 8.033, 0.0], [-4.726, 8.033, 0.0], [0.0, 0.0, 26.383]], "atoms": "Ar 0.00 0.00 0.00; Mo 0.00 1.04 2.17; Mo 1.66 -0.91 -1.58; Mo -1.66 -0.91 -1.58; Mo 0.00 -2.29 1.17; Mo -1.59 2.77 0.81; Mo 1.59 2.78 0.81; Mo 3.20 0.92 -0.47; Mo 0.00 0.38 -3.35; Mo -3.21 0.92 -0.47; Mo 1.56 2.24 -2.13; Mo -1.57 2.24 -2.13; Mo -1.57 -0.95 3.08; Mo 1.58 -0.95 3.07; Mo 0.00 -2.72 -2.67; Mo -3.11 0.91 2.08; Mo 3.12 0.91 2.08; Mo 3.17 -2.09 0.85; Mo -3.17 -2.09 0.85; Mo 0.00 4.10 -0.80; Mo -1.56 -3.88 -0.77; Mo 1.56 -3.88 -0.77; Mo -3.15 0.34 -3.37; Mo 3.15 0.34 -3.37; Mo -1.56 2.23 3.82; Mo 1.57 2.23 3.82; Mo 0.00 4.14 2.41; Mo -1.57 -3.95 2.46; Mo 1.58 -3.95 2.46; Mo 0.00 0.35 5.03; Mo 1.57 -1.50 -4.57; Mo -1.58 -1.50 -4.57; Mo 0.00 -2.72 4.34; Mo 0.00 3.45 -3.93; Mo 0.00 -5.32 0.83; Mo 1.57 1.61 -5.17; Mo -1.57 1.61 -5.17; Mo -3.15 0.34 5.00; Mo 3.15 0.34 5.00; Mo -1.57 5.32 -2.65; Mo 1.57 5.32 -2.65; Mo 0.00 -5.79 -2.16; Mo 1.58 -4.57 -3.91; Mo -1.58 -4.57 -3.91; Mo 0.00 -0.25 -6.38; Mo -1.57 -1.50 6.18; Mo 1.58 -1.50 6.18; Mo 0.00 3.47 5.59; Mo 0.00 -3.34 -5.79; Mo 0.00 -5.81 3.81; Mo -1.57 5.31 4.29; Mo 1.57 5.31 4.29; Mo 3.15 -0.26 -6.39; Mo -3.15 -0.26 -6.39; Mo -1.58 1.60 6.83; Mo 1.58 1.60 6.83; Mo 0.00 7.07 -1.39; Mo -1.57 -4.57 5.59; Mo 1.58 -4.57 5.59; Mo -1.57 4.68 -5.78; Mo 1.57 4.68 -5.78; Mo 0.00 2.84 -7.06; Mo 0.00 7.12 3.03; Mo 0.00 6.54 -4.53; Mo 0.00 -0.26 8.04; Mo -1.57 -2.13 -7.64; Mo 1.57 -2.13 -7.64; Mo 0.00 -3.35 7.45; Mo 0.00 -6.42 -5.18; Mo -1.58 1.00 -8.20; Mo 1.58 1.00 -8.20; Mo -3.15 -0.26 8.04; Mo 3.16 -0.26 8.04; Mo 1.58 -5.20 -7.04; Mo -1.58 -5.20 -7.04; Mo -1.57 4.69 7.44; Mo 1.58 4.69 7.44; Mo 0.00 6.54 6.17; Mo 0.00 2.84 8.70; Mo 0.00 -6.43 6.82; Mo 0.00 -0.89 -9.39; Mo 0.00 5.91 -7.63; Mo 1.58 -2.12 9.29; Mo -1.57 -2.12 9.29; Mo 0.00 -3.97 -8.92; Mo -1.57 4.06 -8.92; Mo 1.58 4.06 -8.92; Mo -3.15 -0.89 -9.40; Mo 3.15 -0.89 -9.40; Mo -1.57 1.00 9.86; Mo 1.58 1.00 9.86; Mo 1.58 -5.20 8.70; Mo -1.57 -5.20 8.70; Mo 0.00 2.28 -10.18; Mo 0.00 -7.03 -8.21; Mo -3.15 2.28 -10.17; Mo 3.15 2.28 -10.18; Mo 0.00 5.91 9.29; Mo 0.00 -0.88 11.05; Mo -1.58 0.43 -11.10; Mo 1.58 0.43 -11.10; Mo -1.58 -2.77 -10.76; Mo 1.58 -2.77 -10.76; Mo 0.00 -3.97 10.57; Mo -1.57 4.06 10.57; Mo 1.58 4.06 10.57; Mo -3.15 -0.89 11.05; Mo 3.15 -0.89 11.05; Mo 0.00 5.26 -10.76; Mo 0.00 2.29 11.83; Mo 0.00 -7.03 9.85; Mo 0.00 -1.41 -12.37; Mo 3.15 2.28 11.83; Mo -3.15 2.28 11.83; Mo -1.58 -2.77 12.41; Mo 1.58 -2.77 12.41; Mo -3.15 -1.41 -12.37; Mo 3.15 -1.41 -12.37; Mo -1.58 0.43 12.75; Mo 1.58 0.43 12.75; Mo -1.58 3.48 -12.37; Mo 1.58 3.48 -12.37; Mo 0.00 -4.56 -12.37; Mo 0.00 -7.60 -11.10; Mo 0.00 5.26 12.41; Mo 0.00 -7.60 12.75"}, "run_times": ["relaxations with the learned potential PET-MAD, which propose the guest's sites, 3 runs (126 to 128 atoms): 139 to 309 s each on 16 vCPUs (AMD EPYC, Intel Xeon).", "r²SCAN relaxation, 18 runs (126 to 129 atoms): 177 to 1,403 s each on 8 vCPUs (AMD EPYC, AMD EPYC 9755, Intel Xeon).", "r²SCAN single point, with a search for lower electronic states, in the DFT code, 8 runs (126 to 128 atoms): 340 to 1,292 s each on 16 vCPUs (AMD EPYC, Intel Xeon).", "r²SCAN single point, with a search for lower electronic states, in the DFT code, 4 runs (126 to 128 atoms): 34 to 97 s each on one H100.", "PBEsol stresses of the perfect crystal, for its lattice, in the DFT code (1 atoms): 5 s on 16 vCPUs (AMD EPYC).", "PBEsol single point, with a search for lower electronic states, in the DFT code, 3 runs (126 to 128 atoms): 283 to 614 s each on 16 vCPUs (AMD EPYC, Intel Xeon, Intel Xeon Platinum 8488C).", "PBEsol single point, with a search for lower electronic states, in the DFT code, 2 runs (126 to 128 atoms): 21 to 24 s each on one H200.", "RPBE stresses of the perfect crystal, for its lattice, in the DFT code (1 atoms): 4 s on 16 vCPUs (AMD EPYC).", "RPBE single point, with a search for lower electronic states, in the DFT code, 3 runs (126 to 128 atoms): 163 to 493 s each on 16 vCPUs (AMD EPYC, Intel Xeon).", "RPBE single point, with a search for lower electronic states, in the DFT code, 3 runs (126 to 128 atoms): 17 to 36 s each on one H100.", "r²SCAN single point, with a search for lower electronic states, in the DFT code, 2 runs (126 atoms): 40 to 65 s each on one H200.", "r²SCAN relaxation (126 atoms): 16 s on one H200.", "r²SCAN relaxation, 10 runs (126 to 127 atoms): 19 to 66 s each on one H100.", "PBEsol single point, with a search for lower electronic states, in the DFT code, 2 runs (126 to 127 atoms): 32 to 40 s each on one H100.", "RPBE single point, with a search for lower electronic states, in the DFT code (126 atoms): 27 s on one H200."]}